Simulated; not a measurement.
{"property": "energy of slip along a plane", "host": "InN", "host_structure": "wurtzite", "slip": "slip by [0 0 0 1] on (1 0 -1 0)", "series": ["The slip by [0 0 0 1] on (1 0 -1 0) in wurtzite crystals", "Slip in wurtzite InN"], "definition": "It's the generalised stacking-fault energy: the excess over the perfect crystal, for each unit of area, as the crystal above a plane slips on that below. Its highest value is the unstable fault energy, and isn't a dislocation's Peierls barrier. On the straight path the atoms and the cell relax only along the normal. Its second half mirrors its first. No atom relaxes along the vector, and the plane keeps its smallest cell, so a lower route may exist. Where the plane has unlike gaps between its layers of atoms, the curve is for one of them, which the structure shows.", "method": "r²SCAN, with plane waves and PAW, in a leaning periodic cell of 28 atoms with no vacuum, and one slip plane in its 22 Å. The learned potential PET-MAD mapped 187 shifts, up to 2.0 Å to either side of the straight path. It found no route over 4% lower, and r²SCAN's top fell by under 2% when it was shaken and freed sideways. The plane waves faded out smoothly about a cutoff of 510 eV, with Gaussian smearing of 0.05 eV, and energies are taken to zero width. It was relaxed on 8×5×1 k-points, and its energy is on 13×8×1 (generalised). The DFT code's search for lower electronic states ran on each final structure, and included magnetic ones. HSE06, PBEsol and LDA repeated the highest points as single points on r²SCAN's structures, at 480, 480 and 480 eV. The structures were scaled by 0.998 for PBEsol and 0.988 for LDA, which brings the pure host to that functional's own volume. HSE06 took the coarser mesh, and its energies add r²SCAN's change from that to the finer one. There is no spin–orbit coupling, and no vibration or temperature. Neighbours are listed out to 2.64 Å, or to 1.22 times the nearest one's distance if that is more.", "known_errors": "The energy of slip hasn't been checked against measurements. Cells half as long again moved six curves' tops by 0.3% on average. A search on a wider grid, with about four times the points, found no lower unbroken path for any of 20 curves drawn at random.", "doubts": ["Some of these results are doubtful; see the notes after them."], "geometry_r2SCAN": {"vector_in_the_printed_cells_ang": [0.0, -5.722, 0.0], "its_length_ang": 5.722, "gap_between_the_atomic_planes_ang": 2.048}, "straight_path": {"highest_energy_mJ_per_m2": {"r2SCAN": 3242, "HSE06": 3260, "PBEsol": 3094, "LDA": 3346}, "agreement": "The methods agree on the sign. They span 252, or 8% of their mean size.", "its_share_of_the_vector": 0.47, "steepest_slope_r2SCAN_GPa": 23.2, "curve_r2SCAN": {"share_of_the_vector": [0.062, 0.125, 0.188, 0.25, 0.312, 0.375, 0.438, 0.47, 0.5], "energy_mJ_per_m2": [198, 779, 1588, 2309, 2847, 3060, 3229, 3242, 3238], "restoring_stress_GPa": [11.07, 20.82, 22.39, 17.92, 10.69, 2.84, 1.18, 0.39, 0.0], "expansion_along_the_normal_ang": [-0.01, -0.02, 0.08, 0.27, 0.51, 0.7, 1.4, 1.71, 3.24], "gap_on_the_mesh_eV": [0.75, 0.6, 0.37, 0.14, 0.0, 0.0, 0.05, 0.13, 0.15], "largest_moment_muB": [0.0, 0.0, 0.0, 0.0, 0.34, 0.62, 0.0, 0.0, 0.0], "shortest_distance_across_the_plane_ang": ["In–N 2.13", "In–N 2.15", "In–N 2.23", "In–N 2.38", "In–N 2.72", "In–In 2.89", "N–N 3.67", "N–N 3.93", "N–N 5.35"]}, "at_the_highest_point_r2SCAN": {"on_the_coarser_mesh_mJ_per_m2": 3242, "nearest_inequivalent_atoms": [{"element": "In", "height_ang": -2.87, "neighbours_ang": "2 N at 2.096, 1 N at 2.171, 1 N at 2.234", "bader_charge_e": 1.56}, {"element": "N", "height_ang": -1.99, "neighbours_ang": "2 In at 2.096, 1 In at 2.171", "bader_charge_e": -1.43}, {"element": "N", "height_ang": 1.93, "neighbours_ang": "2 In at 2.097, 1 In at 2.172", "bader_charge_e": -1.43}, {"element": "In", "height_ang": 1.99, "neighbours_ang": "2 N at 2.095, 1 N at 2.172", "bader_charge_e": 1.37}, {"element": "In", "height_ang": 2.81, "neighbours_ang": "2 N at 2.097, 1 N at 2.172, 1 N at 2.235", "bader_charge_e": 1.56}, {"element": "N", "height_ang": 2.87, "neighbours_ang": "2 In at 2.095, 1 In at 2.172, 1 In at 2.200", "bader_charge_e": -1.51}], "cell_ang": [[3.548, 0.0, 0.0], [0.0, 5.722, 0.0], [-1.774, -2.689, 23.212]], "atoms_ang": ["In 0.000 0.007 0.370", "N 0.000 3.558 0.371", "In 1.774 2.868 1.385", "N 1.774 0.697 1.386", "In 1.774 0.007 3.450", "N 1.774 3.558 3.443", "In 0.000 2.868 4.429", "N 0.000 0.697 4.447", "In 0.000 0.007 6.572", "N 0.000 3.558 6.519", "In 1.774 2.868 7.397", "N 1.774 0.697 7.450", "In 1.774 3.039 11.439", "N 1.774 0.869 11.373", "In 0.000 0.178 12.252", "N 0.000 3.730 12.314", "In 0.000 3.039 14.403", "N 0.000 0.869 14.378", "In 1.774 0.178 15.378", "N 1.774 3.730 15.387", "In 1.774 3.039 17.445", "N 1.774 0.869 17.441", "In 0.000 0.178 18.459", "N 0.000 -1.992 18.458", "In 0.000 3.039 20.510", "N 0.000 0.869 20.511", "In 1.774 0.178 21.531", "N 1.774 -1.992 21.529"]}}, "perfect_crystal_r2SCAN": {"space_group": "P6_3mc (186)", "unstrained_cell_to_which_the_indices_refer": {"a_ang": 3.548, "b_ang": 3.548, "c_ang": 5.722, "alpha": 90.0, "beta": 90.0, "gamma": 120.0}, "bulk_modulus_at_fixed_shape_and_sites_GPa": 140, "unstrained_gap_eV": 0.08, "atoms": [{"element": "In", "neighbours_ang": "3 N at 2.161, 1 N at 2.171", "bader_charge_e": 1.55}, {"element": "N", "neighbours_ang": "3 In at 2.161, 1 In at 2.171", "bader_charge_e": -1.55}]}, "notes_on_the_results": {"doubts": ["A relaxation ended before it had converged.", "In HSE06 the DFT code warned of gap_may_close. That is a numerical caution on a cell with little or no gap, and not a finding.", "On the straight path the crystal came apart at 0.47 and 0.50 of the vector, so the energy there is that of two constrained faces, and no barrier to slip."]}, "run_times": ["r²SCAN relaxation of the perfect crystal, in the DFT code (4 atoms): 14 s on 8 vCPUs (AMD EPYC).", "a search of paths of slip on the learned potential PET-MAD (16 atoms): 40 s on 16 vCPUs (AMD EPYC).", "r²SCAN single points of the perfect crystal, in the DFT code (28 atoms): 202 s on 8 vCPUs (AMD EPYC 9755).", "r²SCAN relaxations and single points along a slip, in the DFT code, 10 runs (28 atoms): 139 to 1,024 s each on 16 vCPUs (AMD EPYC, AMD EPYC 9755, Intel Xeon, Intel Xeon 6975P-C, Intel Xeon Platinum 8488C).", "HSE06 single points on r²SCAN's structures, in the DFT code (28 atoms): 600 s on 16 vCPUs (Intel Xeon 6975P-C).", "PBEsol search for the perfect crystal's volume, in the DFT code (4 atoms): 5 s on 8 vCPUs (AMD EPYC).", "PBEsol single points on r²SCAN's structures, in the DFT code (28 atoms): 161 s on 16 vCPUs (Intel Xeon 6975P-C).", "LDA search for the perfect crystal's volume, in the DFT code (4 atoms): 6 s on 8 vCPUs (AMD EPYC).", "LDA single points on r²SCAN's structures, in the DFT code (28 atoms): 179 s on 16 vCPUs (Intel Xeon 6975P-C)."]}